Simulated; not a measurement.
{"material": "Pm-3m ScRh₃(110) on R-3c LaAlO₃(10-14)", "family": "metals on semiconductors and insulators", "design": {"substrate": "LaAlO3", "film": "ScRh3", "fit": 1}, "method": "One abrupt interface between two stoichiometric slabs in vacuum, at 0 K, with the film strained to the substrate. Indices are on the axes of each space group's standard setting. Each crystal was relaxed beforehand in r²SCAN+rVV10 in VASP. The learned potential PET-MAD ranked its faces and endings, and with D3 chose the arrangement, and but for magnetic metals and some other magnets set the film's thinning and inner displacements and each slab's far face, which DFT holds as they are. r²SCAN+rVV10 in our DFT code (PAW, 480 eV, dipole correction) relaxed up to 6 Å on each side of the interface, and the same atoms of each slab alone, for up to three pairs of endings. The values are those of the pair with the highest work of separation less the cost of its two cuts, which is the potential's less what the bare slabs gain in DFT. Band edges are those of the unstrained bulk crystals in HSE06, plus any spin–orbit shift from r²SCAN in VASP, lined up by the atoms' potentials in each slab's middle, and followed to the interface along any field there.", "check_against_measurements": {"summary": "The barriers were compared with published measurements on 249 pairs, whatever face was measured and with a pair's two barriers related by its measured gap, and were 0.45 eV off for electrons and 0.53 for holes (root mean square), with the largest misses on wide gaps. Their differences between two substrates under one metal beat predicting none, though for electrons only narrowly without the gaps of over 5 eV, but those between two metals on one substrate didn't: they were 0.44 eV off against 0.38, though 70% of those measured at 0.2 eV or more had the right sign. The works were compared with those of 62 pairs, mostly from liquid drops on ceramics or glass and then raised by 28% (the median by which the solid metals' calculated surface energies exceed their liquids' measured surface tensions), and were 0.76 J/m² too high on average, most of all on nitrides, SiC and diamond, and their differences were worse than predicting none (1.04 against 0.54 J/m²). The dipole is unchecked. Where two metals' barriers were calculated to differ by 0.65 eV or more, the measured difference was typically a third of that, so a ranking of metals is the calculation's, and may not hold in real contacts. The 25 electron barriers that were calculated at 0.6 eV or less, with 1.5 eV or more for holes, were 0.5 eV too low on average. About a fifth of the library was added after this comparison: most of its magnets, ordered alloys and semimetals, every crystal of over 24 atoms, and those with Pr, Nd or a noble gas. Eleven electron barriers with those metals, seven of them Cr's, were then 0.77 eV off, or 0.43 without Cr on BN, which was 2.2 eV too low. Three more were stopped unfinished.", "properties": {"electron barrier": {"bar": "missed, with an error in a change of substrate of 0.63 eV, against a bar of 0.40 and 1.31 for predicting no change", "least_change_taken_as_resolved": "0.65 eV"}, "hole barrier": {"bar": "missed, with an error in a change of substrate of 0.80 eV, against a bar of 0.40 and 1.71 for predicting no change", "least_change_taken_as_resolved": "0.8 eV"}}, "failed": {"a barrier's change between two metals on one substrate": "an error of 0.44 eV, against a bar of 0.40 and 0.38 for predicting no change", "work of separation": "an error in a change of 1.04 J/m², against a bar of 0.45 and 0.54 for predicting no change"}}, "known_limit": "Against measurements of liquid metals on crystals with a gap, this method's works of separation did worse than predicting no change. They are those of ideal, clean faces, and can be many times the measured ones, above all on diamond, SiC and nitrides.", "warnings": ["Nothing tests how far the two crystals would react in time, or whether this interface could be grown. Other faces, endings or oxygen contents can give very different values."], "caution": "Some of these results are doubtful; see the notes after them.", "substrate": {"formula": "LaAlO3", "space_group": "R-3c", "lattice_lengths_A": [5.35, 5.35, 13.066], "face": "(10-14)", "cells_in_the_ending": 1, "outer_planes_before_relaxing": "O₂, La₂Al₂O₂ at 1.4 Å, O₄ at 2.7 Å (the cut goes through a plane of O₄, and leaves it partly filled, with O₂)", "on_the_relaxed_bare_face": "each element's outermost atom lies at a depth of 0.0 Å for O, 0.9 Å for La and 1.1 Å for Al", "hse06_gap_eV": 5.24, "r2scan_rvv10_gap_without_spin_orbit_coupling_eV": 4.34, "spin_orbit_coupling_included": true, "bare_ionisation_energy_eV": 7.45, "bare_electron_affinity_eV": 2.21}, "film": {"formula": "ScRh3", "space_group": "Pm-3m", "lattice_lengths_A": [3.891, 3.891, 3.891], "face": "(110)", "cells_in_the_ending": 1, "outer_planes_before_relaxing": "ScRh, Rh₂ at 1.4 Å, ScRh at 2.8 Å", "on_the_relaxed_bare_face": "each element's outermost atom lies at a depth of 0.0 Å for Sc and 0.0 Å for Rh", "note": "The lattice lengths are the unstrained crystal's, and the bare levels the strained film's.", "bare_work_function_eV": 3.85}, "fit": "2 cells of ScRh₃(110) on 1 of LaAlO₃(10-14), with [1-10] along [1-210], in 40.4 Å² and 110 atoms; the film is strained by −2.8% and −2.9% in the plane and +2.5% along its normal", "values": {"electron_barrier_eV": 1.62, "hole_barrier_eV": 3.63, "work_of_separation_J_per_m2": 2.06, "shortest_distance_across_A": 1.99, "interface_dipole_eV": 0.02}, "standard_errors": {}, "definitions": {"electron_barrier_eV": "The substrate's conduction edge less the Fermi level.", "hole_barrier_eV": "The Fermi level less the substrate's valence edge.", "work_of_separation_J_per_m2": "The energy to part the interface into two relaxed slabs, with the film still strained.", "shortest_distance_across_A": "The shortest distance between an atom of the substrate and one of the film.", "interface_dipole_eV": "How far joining raises the film's levels against the substrate's, from where a common vacuum level puts them."}, "search": ["the learned potential PET-MAD, with D3's dispersion, relaxed 48 placings of 6 pairs of endings, and has a work of separation of 2.25 J/m² for this one", "LaAlO₃ ends, before relaxing and in one cell of its face, in O₂, La₂Al₂O₂ at 1.4 Å, O₄ at 2.7 Å (the cut goes through a plane of O₄, and leaves it partly filled, with O₂)", "ScRh₃ ends, before relaxing and in one cell of its face, in ScRh, Rh₂ at 1.4 Å, ScRh at 2.8 Å"], "other_endings": ["in the same DFT with LaAlO₃ ending in O₂, La₂Al₂O₂ at 1.3 Å, O₄ at 2.6 Å (the cut goes through a plane of O₄, and leaves it partly filled, with O₂), which ranks 0.10 J/m² behind: electron barrier 1.61 eV, hole barrier 3.64 eV, dipole −0.06 eV and work of separation 1.80 J/m², with a bare ionisation energy of 7.55 eV for LaAlO₃ and Sc–O nearest across (its joined cell's furthest atom, of O, moved 0.25 Å)", "in the same DFT with LaAlO₃ ending in another arrangement of the same planes, which ranks 0.19 J/m² behind: electron barrier 1.56 eV, hole barrier 3.68 eV, dipole −0.12 eV and work of separation 1.81 J/m², with a bare ionisation energy of 7.66 eV for LaAlO₃ and Sc–O nearest across (its joined cell's furthest atom, of O, moved 0.38 Å)"], "bonding": "shortest distance across 1.99 Å (Sc–O, the film's atom first); contacts within 1.17 times their covalent radii and 0.7 Å of both atoms' shortest: Sc–O 4.9 per nm² at 1.99–2.00 Å, Rh–La 9.9 per nm² at 3.55–3.66 Å", "structure": {"cell_A": [[5.35, 0.0, 0.0], [0.0, 7.558, 0.0], [0.0, 0.0, 46.08]], "symbols": "O O La La Al Al O O O O O O La La Al Al O O O O O O La La Al Al O O O O O O La La Al Al O O O O O O La La Al Al O O O O O O La La Al Al O O O O O O La La Al Al O O O O Rh Rh Sc Rh Rh Rh Sc Rh Rh Rh Sc Rh Rh Rh Sc Rh Rh Rh Sc Rh Rh Rh Sc Rh Rh Rh Sc Rh Rh Rh Sc Rh Rh Rh Sc Rh Rh Rh Sc Rh", "substrate_atoms": 70, "positions_from_the_learned_potential_A": [[4.33, 3.74, 6.79], [4.32, 7.54, 6.84], [5.27, 5.64, 7.76], [5.29, 1.87, 7.79], [2.84, 3.74, 7.88], [2.82, 7.55, 7.91], [2.6, 5.64, 7.76], [2.48, 1.87, 7.7], [1.25, 7.49, 8.98], [3.93, 3.67, 9.31], [1.31, 3.79, 9.06], [3.87, 0.05, 9.38], [2.65, 1.88, 10.54], [2.65, 5.63, 10.5], [0.01, 7.54, 10.5], [5.34, 3.75, 10.5], [0.13, 1.86, 10.52], [5.26, 5.65, 10.48], [4.01, 3.67, 11.85], [1.43, 7.44, 11.74], [4.12, 0.06, 11.96], [1.33, 3.85, 11.84], [5.35, 5.65, 13.17], [5.35, 1.87, 13.17], [2.67, 3.76, 13.17], [2.67, 7.54, 13.17], [2.83, 5.65, 13.17], [2.52, 1.87, 13.17], [1.26, 7.43, 14.43], [4.09, 3.65, 14.43], [1.41, 3.87, 14.58], [3.94, 0.09, 14.58], [2.67, 1.88, 15.84], [2.67, 5.65, 15.84], [5.35, 7.54, 15.84], [5.35, 3.76, 15.84], [0.15, 1.88, 15.84], [5.2, 5.65, 15.84], [3.94, 3.66, 17.1], [1.41, 7.44, 17.1], [4.09, 0.1, 17.25], [1.26, 3.87, 17.25], [5.35, 5.66, 18.51], [5.35, 1.88, 18.51], [2.67, 3.77, 18.51], [2.67, 7.55, 18.51], [2.83, 5.66, 18.51], [2.52, 1.88, 18.51], [1.33, 7.47, 19.87], [4.11, 3.69, 19.75], [1.43, 3.86, 19.96], [4.0, 0.08, 19.85], [2.66, 1.88, 21.14], [2.67, 5.68, 21.17], [5.33, 7.55, 21.19], [5.34, 3.77, 21.19], [0.12, 1.89, 21.2], [5.27, 5.66, 21.22], [3.85, 3.71, 22.33], [1.23, 7.5, 22.67], [3.92, 0.07, 22.4], [1.16, 3.82, 22.74], [5.34, 5.68, 23.95], [5.34, 1.88, 23.9], [2.73, 3.77, 23.76], [2.74, 0.0, 23.78], [2.65, 5.67, 23.8], [2.51, 1.89, 23.83], [4.17, 3.75, 24.89], [4.17, 0.02, 24.92], [2.47, 1.87, 39.29], [5.19, 1.87, 39.29], [3.82, 7.54, 37.99], [1.15, 7.54, 38.04], [5.15, 1.87, 36.6], [2.5, 1.87, 36.6], [1.15, 7.54, 35.21], [3.82, 7.54, 35.19], [2.49, 1.87, 33.81], [5.16, 1.87, 33.81], [3.82, 7.54, 32.4], [1.15, 7.54, 32.4], [5.16, 1.87, 31.0], [2.49, 1.87, 31.01], [1.14, 7.54, 29.62], [3.82, 7.54, 29.59], [2.45, 1.87, 28.21], [5.18, 1.87, 28.14], [3.77, 7.55, 26.85], [1.15, 7.52, 26.79], [2.47, 5.65, 39.29], [5.19, 5.65, 39.29], [3.82, 3.76, 37.99], [1.15, 3.76, 38.04], [5.15, 5.65, 36.6], [2.5, 5.65, 36.6], [1.15, 3.76, 35.21], [3.82, 3.76, 35.19], [2.49, 5.65, 33.81], [5.16, 5.65, 33.81], [3.82, 3.76, 32.4], [1.15, 3.76, 32.4], [5.16, 5.65, 31.0], [2.49, 5.65, 31.01], [1.14, 3.76, 29.62], [3.82, 3.76, 29.58], [2.45, 5.65, 28.21], [5.18, 5.65, 28.15], [3.78, 3.76, 26.83], [1.15, 3.77, 26.81]], "relaxed_positions_A": [[4.33, 3.74, 6.79], [4.32, 7.54, 6.84], [5.27, 5.64, 7.76], [5.29, 1.87, 7.79], [2.84, 3.74, 7.88], [2.82, 7.55, 7.91], [2.6, 5.64, 7.76], [2.48, 1.87, 7.7], [1.25, 7.49, 8.98], [3.93, 3.67, 9.31], [1.31, 3.79, 9.06], [3.87, 0.05, 9.38], [2.65, 1.88, 10.54], [2.65, 5.63, 10.5], [0.01, 7.54, 10.5], [5.34, 3.75, 10.5], [0.13, 1.86, 10.52], [5.26, 5.65, 10.48], [4.01, 3.67, 11.85], [1.43, 7.44, 11.74], [4.12, 0.06, 11.96], [1.33, 3.85, 11.84], [5.35, 5.65, 13.17], [5.35, 1.87, 13.17], [2.67, 3.76, 13.17], [2.67, 7.54, 13.17], [2.83, 5.65, 13.17], [2.52, 1.87, 13.17], [1.26, 7.43, 14.43], [4.09, 3.65, 14.43], [1.41, 3.87, 14.58], [3.94, 0.09, 14.58], [2.67, 1.88, 15.84], [2.67, 5.65, 15.84], [5.35, 7.54, 15.84], [5.35, 3.76, 15.84], [0.15, 1.88, 15.84], [5.2, 5.65, 15.84], [3.94, 3.66, 17.1], [1.41, 7.44, 17.1], [4.09, 0.1, 17.25], [1.26, 3.87, 17.25], [5.35, 5.66, 18.51], [5.35, 1.88, 18.51], [2.67, 3.77, 18.51], [2.67, 7.55, 18.51], [2.83, 5.66, 18.51], [2.52, 1.88, 18.51], [1.33, 7.46, 19.86], [4.12, 3.68, 19.73], [1.44, 3.87, 19.97], [4.01, 0.09, 19.84], [2.66, 1.88, 21.15], [2.67, 5.68, 21.2], [5.32, 7.55, 21.2], [5.34, 3.78, 21.2], [0.13, 1.89, 21.2], [5.25, 5.66, 21.19], [3.85, 3.7, 22.32], [1.23, 7.49, 22.68], [3.92, 0.08, 22.4], [1.16, 3.84, 22.75], [5.36, 5.68, 24.0], [5.36, 1.88, 23.91], [2.74, 3.77, 23.76], [2.75, 0.01, 23.78], [2.67, 5.67, 23.8], [2.5, 1.89, 23.81], [4.17, 3.74, 24.9], [4.16, 0.03, 24.94], [2.46, 1.88, 39.33], [5.18, 1.87, 39.33], [3.82, 7.55, 38.03], [1.15, 7.54, 38.08], [5.15, 1.88, 36.64], [2.49, 1.88, 36.64], [1.15, 7.55, 35.25], [3.82, 7.54, 35.23], [2.48, 1.88, 33.85], [5.16, 1.88, 33.85], [3.82, 7.55, 32.44], [1.15, 7.54, 32.44], [5.15, 1.88, 31.04], [2.49, 1.88, 31.04], [1.14, 7.55, 29.65], [3.82, 7.55, 29.62], [2.45, 1.88, 28.23], [5.18, 1.88, 28.17], [3.76, 7.56, 26.89], [1.15, 7.53, 26.81], [2.46, 5.66, 39.33], [5.18, 5.65, 39.33], [3.82, 3.77, 38.03], [1.15, 3.76, 38.08], [5.15, 5.66, 36.64], [2.49, 5.66, 36.64], [1.15, 3.77, 35.25], [3.82, 3.76, 35.23], [2.48, 5.66, 33.85], [5.16, 5.66, 33.85], [3.82, 3.77, 32.44], [1.15, 3.77, 32.44], [5.15, 5.66, 31.04], [2.49, 5.66, 31.04], [1.14, 3.77, 29.65], [3.82, 3.76, 29.61], [2.45, 5.65, 28.24], [5.18, 5.65, 28.17], [3.77, 3.76, 26.86], [1.15, 3.78, 26.83]], "largest_force_eV_per_A": 0.045}, "notes_on_the_results": {"warnings": ["LaAlO₃'s bare levels, and so the dipole, are those of its partly filled plane, and may be far from a real surface's. So may the line-up, where the crystals hardly bond."]}, "run_times": ["structure search with the learned potential PET-MAD and D3 (110 atoms): 469 s on 16 vCPUs (AMD EPYC).", "r²SCAN+rVV10 potentials and edges of a bulk crystal in our DFT code (10 atoms): 9 s on 16 vCPUs (Intel Xeon).", "HSE06 band edges of a bulk crystal in our DFT code (10 atoms): 6 s on 16 vCPUs (AMD EPYC).", "r²SCAN+rVV10 relaxation of a slab in our DFT code, 7 runs (40 to 110 atoms): 35 to 279 s each on 16 vCPUs (AMD EPYC, Intel Xeon).", "r²SCAN+rVV10 single point of a slab in our DFT code, 7 runs (40 to 110 atoms): 37 to 322 s each on 16 vCPUs (AMD EPYC, Intel Xeon)."]}